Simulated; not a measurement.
{"series": "Pairs of N on a site of O with a defect on a site of O in polar orthorhombic HfO2, at the charge 0", "what_changes": "the partner", "about": "These values are gathered from the members' own records, and the series may have further members that aren't given here. A pair of members is compared in the methods that have both. The methods disagree on it if two put it in opposite orders, each by more than any stated margin, and it's otherwise too close to tell if one is within that margin. Signs are counted likewise. A percentage is null where the mean size is within the margin. Agreement between methods doesn't show that they're right.", "quantities": [{"quantity": "the relaxation volume, in Å³", "methods_and_checks": ["Plane-wave PAW DFT, from supercells' stresses, with each method on its own lattice. Against measurements, and as a share of their mean size, HSE06 missed the volumes of 12 dopants in Si, Ge, GaAs and diamond by 20% on average, the pressure shifts of 16 levels in Si, Ge, GaAs and InP by 19%, and the traceless dipoles of 6 defects in Si and diamond by 26%, with every clear sign right. Most of those levels' shifts are largely the band's own. No other host was checked, and so no oxide or nitride."], "members": [{"member": "C on a site of O", "HSE06": 3.2, "DD-r²SCAN": 3.0, "r²SCAN": 3.0}, {"member": "F on a site of O", "HSE06": 2.3, "DD-r²SCAN": 2.3, "r²SCAN": 2.3}, {"member": "a vacancy of O", "HSE06": 0.5, "DD-r²SCAN": 0.7, "r²SCAN": 0.6}], "agreement": {"margin": 0.7, "all methods": {"on_each_member's_sign": {"agree": 2, "disagree": 0, "too_close_to_tell": 1}, "on_each_pair's_order": {"agree": 2, "disagree": 0, "too_close_to_tell": 1}}, "DD-r²SCAN against HSE06": {"on_each_member's_sign": {"agree": 2, "disagree": 0, "too_close_to_tell": 1}, "on_each_pair's_order": {"agree": 2, "disagree": 0, "too_close_to_tell": 1}, "mean_difference": 0.0, "mean_absolute_difference_as_percent_of_the_mean_size": 6.7, "mean_absolute_difference_in_changes_between_members_as_percent_of_their_mean_size": 14.8}, "r²SCAN against HSE06": {"on_each_member's_sign": {"agree": 2, "disagree": 0, "too_close_to_tell": 1}, "on_each_pair's_order": {"agree": 2, "disagree": 0, "too_close_to_tell": 1}, "mean_difference": -0.0333, "mean_absolute_difference_as_percent_of_the_mean_size": 5.0, "mean_absolute_difference_in_changes_between_members_as_percent_of_their_mean_size": 11.1}}}]}